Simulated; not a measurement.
{"formula": "Ag5(AsO4)Se", "space_group": "P4/nmm", "property": "band gap", "method": {"name": "HSE06, without phonons or spin–orbit coupling, but for the values that name the coupling", "program": "dft", "known_error": "In our tests on 80 compounds of Cu or Ag, HSE06 missed the measured gap by 0.35 eV on average, and was usually too narrow."}, "values": {"band_gap_eV": 1.11, "gap_type": "indirect", "valence_top_at": "M", "conduction_bottom_at": "Γ", "least_direct_gap_eV": 1.48, "least_direct_gap_at": "Γ", "band_gap_with_spin_orbit_eV": 1.11}, "structure": {"origin_choice": 2, "cell": {"a": 7.018, "c": 7.299}, "sites": [["Ag", "2c", 0.25, 0.25, 0.0299], ["Ag", "8j", 0.0346, 0.0346, 0.3056], ["As", "2a", 0.75, 0.25, 0], ["O", "8i", 0.25, 0.5525, 0.8654], ["Se", "2c", 0.25, 0.25, 0.5016]], "relaxed_in": "r²SCAN", "starting_structure": "a guess, made by putting other elements into another crystal's structure, and relaxing or resizing it with learned potentials"}, "ground_state": {"method": "r²SCAN", "program": "dft", "energy_above_hull_meV_per_atom": 0, "band_gap_eV": 0.38, "magnetic_order": "none"}, "notes_on_the_results": {"notes": ["Spin–orbit coupling doesn't change the gap in r²SCAN on this structure, and so is taken not to change HSE06's."]}, "run_times": {"this_property": ["HSE06 single point with band energies, 2 runs (22 atoms, 54 k-points): 36 s (bands at 1 k-point) and 54 s (bands at 2 k-points) on 16 vCPUs (AMD EPYC).", "r²SCAN+SOC single point with band energies (22 atoms, 48 k-points, with a search for the band edges over many further k-points): 33 s on 16 vCPUs (AMD EPYC).", "Together these used 33 vCPU-minutes.", "Of these, the runs added for a study of the band edges with spin–orbit coupling (methods run: r²SCAN+SOC) used 8.8 vCPU-minutes.", "A calculation may also rest on runs that weren't added for it."]}}